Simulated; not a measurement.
{"property": "cleavage", "host": "MgF2", "host_structure": "rutile-type", "plane": "(1 0 0)", "series": ["The cleavage of rutile-type MgF2", "The cleavage of rutile-type crystals on (1 0 0)"], "definition": "The work of separation is the energy to part the crystal at a cut, per unit area, and so is the sum of the two new faces' energies. The rigid one moves the two sides apart with no atom relaxed, and the traction is its slope with the opening. The cut is the one with the lowest relaxed work that was found in the plane's own cell, and the lowest work also counts any wider cell that was searched. Griffith's toughness is the stress intensity at which a sharp mode-I crack on this plane releases the lowest work, by anisotropic elasticity in plane strain. It is given as a range over the directions of the crack's front. It leaves out lattice trapping and plastic flow, so a ductile metal's real toughness is far higher. The z axis is the plane's normal, so a slab's upper face is (1 0 0).", "method": "r²SCAN in VASP 6.6.1 (a patched build), on 24 atoms that are 18.4 Å thick, in a cell of 3.04 × 4.61 Å, with about 12.5 Å of vacuum once they're apart. The learned potential PET-MAD ranked 5 cuts of the plane's own cell, and searched the lowest for other forms, in 70 relaxations from shakes and bursts of heat. It searched 3 doubled cells and the 2×2 one likewise, for reconstructions and stepped cuts, in 4418 more. r²SCAN then relaxed the starts that are listed, and every value and structure here is DFT's. No atom was added or removed, and a reconstruction of a longer period would be missed. Proposed forms in which a layer peels off were left out, since in a metastable crystal they begin another phase. So were clean faces on which the search's heat or hard shakes had put an atom on another element's site, or sunk one metal below another, which takes diffusion. The slab's middle, with 6 of its atoms, was held as in the crystal. The rest was relaxed on 16 k-points, and the energy is on 32 k-points, with Gaussian smearing of 0.07 eV and, where its faces differ, a dipole correction. A relaxation had that only if the slab has a gap and its two vacuum levels differ by over 1 eV. The closed cell has the same points in the plane, and its cut was opened by lengthening its third vector. All values are from plane waves to 600 eV and the PAW datasets Mg and F_GW_new. Stresses were corrected for the basis's Pulay stress. Moments, parallel on each face, were tried on the atoms that lose bonds, in the rigid cut and in any low slab with a gap under 0.6 eV. A magnetic state is given if it's over 4 meV lower, so where moments are just setting in, a traction can be too high by a few per cent of the peak. PBEsol and r²SCAN+rVV10 repeated the key energies, and the traction at r²SCAN's peak, as single points on its structures, strained to their own lattices, but for r²SCAN+rVV10, which is on r²SCAN's. HSE06 repeated the relaxed work on the unstrained structures and 16 k-points, with r²SCAN's change to the finer mesh added. The other functionals had the starting moments of r²SCAN's magnetic states, and tried no others. Bader's charges are from critic2. Neighbours are listed out to 2.41 Å, or to 1.22 times the nearest one's distance if that is more, and gaps are those on the k-mesh. There is no spin–orbit coupling, zero-point motion or temperature.", "known_errors": "On the cases calculated so far, the main method missed its check against published measurements, most of them taken from abstracts or at second hand: Griffith's toughness was off by 31% (0.18 MPa√m) at the median of 37 measured planes of brittle crystals, and too low in 25, and the order was right in 92% of the pairs whose measurements differ by over 30%. The plane of lowest toughness was one that is seen to cleave most readily in 36 of 47 crystals. In a sample of planes, a finer k-mesh or a thicker slab moved the work by under 1%, but by 3% where a face reconstructs deeply. Single points in a second code, our DFT code, on the same structures gave most works within 2%, and all within about 4%. With dispersion a slab still attracts its images: twice the vacuum raised such functionals' works by up to 0.013 J/m², which is 3% of a layered crystal's. A harder search of the wider cells was then added wherever a wider form competes, except in metallic elements, but such a plane may have a still lower one. The traction is that of the cut of the lowest rigid work, and on the learned potential another cut's peak is over 10% lower in 4% of planes.", "rigid_work_of_separation_J_per_m2": {"r2SCAN": 2.23, "PBEsol": 1.956, "r2SCAN+rVV10": 2.48}, "relaxed_work_of_separation_J_per_m2": {"r2SCAN": 1.796, "PBEsol": 1.52, "r2SCAN+rVV10": 2.06, "HSE06": 1.466}, "agreement_on_the_lowest_work": "The methods span 0.594 J/m², or 35% of their mean size.", "peak_traction_GPa": {"r2SCAN": 16.7, "PBEsol": 14.9, "r2SCAN+rVV10": 17.7}, "agreement_on_the_traction": "The methods span 2.8 GPa, or 17% of their mean size.", "opening_at_the_peak_r2SCAN_ang": 0.49, "Griffith_toughness_r2SCAN_MPa_sqrt_m": [0.493, 0.505], "stiffness_along_the_normal_r2SCAN_GPa": 148, "cut": {"bonds_broken_in_the_cell": "2 Mg–F of 1.98 Å", "outermost_atoms": "1 F on both faces", "gap_between_its_atomic_planes_ang": 0.49, "bonds_broken_per_nm2": 14.3, "rigid_work_per_broken_bond_r2SCAN_eV": 0.97}, "perfect_crystal_r2SCAN": {"space_group": "P4_2/mnm (136)", "conventional_cell_to_which_the_indices_refer": {"a_ang": 4.61, "c_ang": 3.035}, "gap_eV": 8.1, "atoms": [{"element": "F", "neighbours_ang": "1 Mg at 1.975, 2 Mg at 1.988", "bader_charge_e": -0.86}, {"element": "Mg", "neighbours_ang": "2 F at 1.975, 4 F at 1.988", "bader_charge_e": 1.72}]}, "rigid_opening_r2SCAN": {"columns": ["opening_ang", "energy_J_per_m2", "traction_GPa", "gap_eV"], "rows": ["0 | 0.0 | 0.02 | 8.1", "0.15 | 0.081 | 9.87 | 8.02", "0.3 | 0.271 | 14.9 | 7.87", "0.45 | 0.511 | 16.7 | 7.7", "0.49 | 0.577 | 16.7 | 7.65", "0.6 | 0.76 | 16.4 | 7.54", "0.8 | 1.069 | 14.5 | 7.36", "1.05 | 1.391 | 11.2 | 7.17", "1.4 | 1.713 | 7.32 | 6.94", "1.9 | 1.978 | 3.69 | 6.72", "2.6 | 2.14 | 1.37 | 6.65", "3.6 | 2.209 | 0.34 | 6.74", "apart | 2.231 | – | 6.93"]}, "starts_on_the_coarser_mesh_r2SCAN": [{"start": "the rigid cut", "work_J_per_m2": 1.8, "ended": "as the one given"}, {"start": "the rigid cut", "cut": {"bonds_broken_in_the_cell": "4 Mg–F of 1.99 Å", "outermost_atoms": "1 F on both faces", "shape": "the sides interlock by 0.49 Å"}, "work_J_per_m2": 5.64}, {"start": "the potential's lowest", "work_J_per_m2": 1.8}, {"start": "a shake of the best", "work_J_per_m2": 1.8}], "relaxed_slab_r2SCAN": {"slab_gap_eV": 7.54, "ionisation_energy_of_the_highest_filled_level_which_may_be_a_surface_state_eV": 10.0, "outermost_atoms_of_either_face": [{"element": "F", "depth_ang": 0.0, "moved_outwards_ang": 0.07, "moved_sideways_ang": 0.24, "neighbours_ang": "2 Mg at 1.896", "bader_charge_e": -0.85}, {"element": "Mg", "depth_ang": 0.96, "moved_outwards_ang": 0.02, "moved_sideways_ang": 0.06, "neighbours_ang": "2 F at 1.896, 1 F at 1.943, 2 F at 2.043", "bader_charge_e": 1.72}, {"element": "F", "depth_ang": 1.81, "moved_outwards_ang": 0.08, "moved_sideways_ang": 0.1, "neighbours_ang": "1 Mg at 1.963, 2 Mg at 2.043", "bader_charge_e": -0.87}, {"element": "F", "depth_ang": 2.41, "moved_outwards_ang": -0.04, "moved_sideways_ang": 0.04, "neighbours_ang": "1 Mg at 1.943, 2 Mg at 1.988", "bader_charge_e": -0.86}], "structure": {"cell_ang": [[3.035, 0.0, 0.0], [0.0, 4.61, 0.0], [0.0, 0.0, 30.5]], "atoms_ang": ["F -1.518 0.667 6.177", "Mg 0.000 0.064 7.140", "F -1.518 3.597 7.983", "F 0.000 1.357 8.590", "Mg -1.518 2.303 9.459", "F 0.000 3.234 10.348", "F -1.518 0.923 10.873", "Mg 0.000 0.003 11.766", "F -1.518 3.698 12.671", "F 0.000 1.397 13.165", "Mg -1.518 2.305 14.074", "F 0.000 3.214 14.982", "F -1.518 0.908 15.470", "Mg 0.000 0.000 16.379", "F -1.518 3.702 17.287", "F 0.000 1.393 17.782", "Mg -1.518 2.308 18.687", "F 0.000 3.229 19.580", "F -1.518 0.929 20.104", "Mg 0.000 -0.002 20.993", "F -1.518 3.662 21.862", "F 0.000 1.292 22.469", "Mg -1.518 2.369 23.312", "F 0.000 2.972 24.275"]}}, "run_times": ["r²SCAN relaxation of the crystal, in VASP (6 atoms): 260 s on 16 vCPUs (AMD EPYC).", "a search of cuts and their faces on the learned potential PET-MAD (24 atoms): 144 s on 16 vCPUs (Intel Xeon).", "r²SCAN relaxation of a slab, in VASP, 3 runs (24 atoms): 362 to 756 s each on 16 vCPUs (AMD EPYC, Intel Xeon).", "r²SCAN relaxation of a slab, from a shake, in VASP (24 atoms): 840 s on 16 vCPUs (AMD EPYC).", "r²SCAN single point of a slab, in VASP, 5 runs (24 atoms): 122 to 535 s each on 16 vCPUs (AMD EPYC, Intel Xeon).", "r²SCAN single point of the closed cell, in VASP, 2 runs (24 atoms): 63 to 88 s each on 16 vCPUs (AMD EPYC).", "r²SCAN single point of a partly opened cut, in VASP, 11 runs (24 atoms): 74 to 184 s each on 16 vCPUs (AMD EPYC, Intel Xeon).", "PBEsol relaxation of the crystal, in VASP (6 atoms): 31 s on 16 vCPUs (AMD EPYC).", "PBEsol single point of the closed cell, in VASP (24 atoms): 46 s on 16 vCPUs (AMD EPYC).", "PBEsol single point of a slab, in VASP, 2 runs (24 atoms): 109 to 160 s each on 16 vCPUs (AMD EPYC, Intel Xeon).", "PBEsol single point of a partly opened cut, in VASP (24 atoms): 42 s on 16 vCPUs (AMD EPYC).", "r²SCAN+rVV10 single point of the closed cell, in VASP (24 atoms): 124 s on 16 vCPUs (AMD EPYC).", "r²SCAN+rVV10 single point of a slab, in VASP, 2 runs (24 atoms): 150 to 222 s each on 16 vCPUs (AMD EPYC).", "r²SCAN+rVV10 single point of a partly opened cut, in VASP (24 atoms): 138 s on 16 vCPUs (AMD EPYC).", "HSE06 single point of the closed cell, in VASP (24 atoms): 594 s on 32 vCPUs (Intel Xeon).", "HSE06 single point of a slab, in VASP (24 atoms): 1,286 s on 32 vCPUs (AMD EPYC).", "a search of faces in a wider cell on the learned potential PET-MAD, 8 runs (48 to 96 atoms): 1,134 to 8,644 s each on 16 vCPUs (AMD EPYC).", "r²SCAN phonons and stiffness of the unstrained crystal, in VASP (24 atoms): 352 s on 32 vCPUs (Intel Xeon)."]}